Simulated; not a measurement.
{"series": "Ordered monolayers: R = ethyl; bare α-Al₂O₃(0001); 5.11 molecules per nm²", "what_changes": "the head", "about": "These values are gathered from the members' own records, and the series may have further members that aren't given here. A pair of members is compared in the methods that have both. The methods disagree on it if two put it in opposite orders, each by more than any stated margin, and it's otherwise too close to tell if one is within that margin. Signs are counted likewise. A percentage is null where the mean size is within the margin. Agreement between methods doesn't show that they're right.", "quantities": [{"quantity": "the energy of the equation, per molecule, in eV", "methods_and_checks": ["Plane-wave PAW DFT in VASP 6.6.1, at 0 K with no vibrations. rev-vdW-DF2 relaxed the structures, and r²SCAN+rVV10, optB88-vdW and BEEF-vdW are single points on those. These calculations missed our marks against measured monolayers, as their changes of work function are off by 69 to 87%, mostly too negative, and their energies are unchecked. A second, harder search of 55 random layers found a packing over 0.1 eV lower for 3 of them, by up to 0.3 eV (16%). It moved their changes of work function, which depend strongly on the packing, by about 0.14 eV (12%) on average, and by up to 1.6 eV."], "members": [{"member": "R–COOH → RCOO* + H*", "rev-vdW-DF2": -2.3, "r²SCAN+rVV10": -2.45, "optB88-vdW": -2.5, "BEEF-vdW": -2.02}, {"member": "R–PO(OH)₂ → RPO₃H* + H*", "note": "Protons moved as it relaxed. In each cell the molecules have given 2 to the face, where by the equation they give 1. The values are of the relaxed structure. One of the face's Al has moved by 1.9 Å under the layer, and the values include that change of the face.", "rev-vdW-DF2": -3.52, "r²SCAN+rVV10": -3.85, "optB88-vdW": -3.76, "BEEF-vdW": -2.91}, {"member": "R–SH → RS* + H*", "rev-vdW-DF2": -1.55, "r²SCAN+rVV10": -1.62, "optB88-vdW": -1.68, "BEEF-vdW": -1.34}], "agreement": {"margin": 0.1, "all methods": {"on_each_member's_sign": {"agree": 3, "disagree": 0}, "on_each_pair's_order": {"agree": 3, "disagree": 0}}, "r²SCAN+rVV10 against rev-vdW-DF2": {"on_each_member's_sign": {"agree": 3, "disagree": 0}, "on_each_pair's_order": {"agree": 3, "disagree": 0}, "mean_difference": -0.183, "mean_absolute_difference_as_percent_of_the_mean_size": 7.5, "mean_absolute_difference_in_changes_between_members_as_percent_of_their_mean_size": 13.2}, "optB88-vdW against rev-vdW-DF2": {"on_each_member's_sign": {"agree": 3, "disagree": 0}, "on_each_pair's_order": {"agree": 3, "disagree": 0}, "mean_difference": -0.19, "mean_absolute_difference_as_percent_of_the_mean_size": 7.7, "mean_absolute_difference_in_changes_between_members_as_percent_of_their_mean_size": 5.6}, "BEEF-vdW against rev-vdW-DF2": {"on_each_member's_sign": {"agree": 3, "disagree": 0}, "on_each_pair's_order": {"agree": 3, "disagree": 0}, "mean_difference": 0.367, "mean_absolute_difference_as_percent_of_the_mean_size": 14.9, "mean_absolute_difference_in_changes_between_members_as_percent_of_their_mean_size": 20.3}}}, {"quantity": "the change of work function, in eV", "methods_and_checks": ["Plane-wave PAW DFT in VASP 6.6.1, at 0 K with no vibrations. rev-vdW-DF2 relaxed the structures, and r²SCAN+rVV10, optB88-vdW and BEEF-vdW are single points on those. These calculations missed our marks against measured monolayers, as their changes of work function are off by 69 to 87%, mostly too negative, and their energies are unchecked. A second, harder search of 55 random layers found a packing over 0.1 eV lower for 3 of them, by up to 0.3 eV (16%). It moved their changes of work function, which depend strongly on the packing, by about 0.14 eV (12%) on average, and by up to 1.6 eV."], "members": [{"member": "R–COOH → RCOO* + H*", "rev-vdW-DF2": -0.61, "r²SCAN+rVV10": -0.54, "optB88-vdW": -0.6, "BEEF-vdW": -0.5}, {"member": "R–PO(OH)₂ → RPO₃H* + H*", "note": "Protons moved as it relaxed. In each cell the molecules have given 2 to the face, where by the equation they give 1. The values are of the relaxed structure. One of the face's Al has moved by 1.9 Å under the layer, and the values include that change of the face.", "rev-vdW-DF2": -0.2, "r²SCAN+rVV10": -0.05, "optB88-vdW": -0.18, "BEEF-vdW": -0.05}, {"member": "R–SH → RS* + H*", "rev-vdW-DF2": 0.51, "r²SCAN+rVV10": 0.64, "optB88-vdW": 0.53, "BEEF-vdW": 0.65}], "agreement": {"margin": 0.3, "all methods": {"on_each_member's_sign": {"agree": 2, "disagree": 0, "too_close_to_tell": 1}, "on_each_pair's_order": {"agree": 3, "disagree": 0}}, "r²SCAN+rVV10 against rev-vdW-DF2": {"on_each_member's_sign": {"agree": 2, "disagree": 0, "too_close_to_tell": 1}, "on_each_pair's_order": {"agree": 3, "disagree": 0}, "mean_difference": 0.117, "mean_absolute_difference_as_percent_of_the_mean_size": 26.5, "mean_absolute_difference_in_changes_between_members_as_percent_of_their_mean_size": 7.1}, "optB88-vdW against rev-vdW-DF2": {"on_each_member's_sign": {"agree": 2, "disagree": 0, "too_close_to_tell": 1}, "on_each_pair's_order": {"agree": 3, "disagree": 0}, "mean_difference": 0.0167, "mean_absolute_difference_as_percent_of_the_mean_size": 3.8, "mean_absolute_difference_in_changes_between_members_as_percent_of_their_mean_size": 0.9}, "BEEF-vdW against rev-vdW-DF2": {"on_each_member's_sign": {"agree": 2, "disagree": 0, "too_close_to_tell": 1}, "on_each_pair's_order": {"agree": 3, "disagree": 0}, "mean_difference": 0.133, "mean_absolute_difference_as_percent_of_the_mean_size": 30.3, "mean_absolute_difference_in_changes_between_members_as_percent_of_their_mean_size": 3.6}}}]}